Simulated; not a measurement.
{"formula": "ZrTa6C3S6", "space_group": "C2/m", "property": "orbital make-up of the electronic states", "method": {"name": "r²SCAN, with Löwdin's projections of the states", "program": "our DFT code", "known_error": "In our tests on 61 crystals, our DFT code and VASP agreed within 0.05 eV on a centre and 1 point on a share nine times in ten, but another choice of orbitals often changes a share by 10 to 60% of itself, and typically moves a centre by 0.1 eV, or by 0.3 for an early metal's d and 0.7 for a metal's p."}, "notes": ["Our DFT code projects the states on free atoms' orbitals, made orthogonal by Löwdin's method, and our own script averages over energy, so counts and shares are approximate.", "A shell's centre is the mean energy of the middle 80% of its filled states, over all its element's atoms, and its marks are the means around their 10% and 90% points. Its count includes its share of the bonds, so a formally empty shell has one too.", "Energies are from the Fermi level, and states are counted down to −17 eV. A shell may have gaps between its marks, so its centre is a mean and needn't be a level. Weight in a distant band can pull a mark far out, and the centre too.", "Densities of states are of both spins, and are converged to about 5%, except beside narrow peaks and in dips. Those at the Fermi level are averaged over about 0.1 eV, so beside a steep edge they take in its tail.", "The rest of the states lies in shells that aren't named, such as most elements' outer s, or in no orbital, as between the atoms. Most metals' empty p shells aren't projected on, so their neighbours' counts and shares take in part of that weight.", "These states are calculated without spin–orbit coupling, which would split Ta 5d."], "values": {"filled_shells": {"Zr 4d": {"electrons_per_atom": 2.8, "centre_eV": null, "lower_mark_eV": null, "upper_mark_eV": -0.3}, "Ta 5d": {"electrons_per_atom": 3.8, "centre_eV": null, "lower_mark_eV": null, "upper_mark_eV": -0.9}, "C 2p": {"electrons_per_atom": 3.3, "centre_eV": -5.31, "lower_mark_eV": -7.3, "upper_mark_eV": -3.2}, "S 3p": {"electrons_per_atom": 4.6, "centre_eV": -4.74, "lower_mark_eV": -6.8, "upper_mark_eV": -2.6}}, "states_at_the_fermi_level_per_eV_per_atom": 0.33, "mean_states_per_eV_per_atom_in_ranges_from_the_fermi_level": {"−1.5 to 0 eV": 0.24, "−0.3 to 0 eV": 0.26, "0 to 0.3 eV": 0.5, "0 to 1.5 eV": 0.43}, "shares_at_the_fermi_level_percent": {"Ta 5d": 52, "Zr 4d": 30, "S 3p": 10, "C 2p": 3, "the rest": 6}, "states_at_the_fermi_level_per_eV_per_atom_of_its_element": {"Zr 4d": 1.6, "Ta 5d": 0.46, "C 2p": 0.049, "S 3p": 0.085}}, "structure": {"cell": {"a": 5.762, "b": 9.982, "c": 9.101, "beta": 102.26}, "sites": [["Zr", "2a", 0, 0, 0], ["Ta", "4i", 0.1236, 0, 0.3762], ["Ta", "8j", 0.1254, 0.334, 0.3749], ["C", "2d", 0, 0.5, 0.5], ["C", "4h", 0, 0.1684, 0.5], ["S", "4i", 0.2753, 0, 0.8143], ["S", "8j", 0.2301, 0.1682, 0.187]], "relaxed_in": "r²SCAN", "starting_structure": "a guess, made by putting other elements into another crystal's structure, and relaxing or resizing it with learned potentials"}, "ground_state": {"method": "r²SCAN", "program": "our DFT code", "energy_above_hull_meV_per_atom": 29, "magnetic_order": "none"}, "notes_on_the_results": {"notes": ["Part of Zr 4d lies far down, among the s bands, which pull its lower mark down to −11.3 eV, and can pull its centre too, which comes out at −4.45 eV, so neither is given as a value.", "Part of Ta 5d lies far down, among the s bands, which pull its lower mark down to −10.6 eV, and can pull its centre too, which comes out at −4.51 eV, so neither is given as a value.", "Within 1.5 eV of the Fermi level the density of states, per eV and atom and averaged over about 0.1 eV, is highest (0.55) at +0.20 eV. Within 1.5 eV of the Fermi level it is lowest (0.14) at −1.05 eV."]}, "run_times": {"this_property": ["Our DFT code, r²SCAN single point with density of states (16 atoms, 196 k-points, 1,568-point k-mesh for the density of states): 58 s on 16 vCPUs (AMD EPYC)."]}}